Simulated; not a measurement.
{"formula": "EuNb2V2O11", "space_group": "R-3m", "property": "Bader charges", "method": {"name": "r²SCAN, with Bader's analysis of the density", "program": "our DFT code", "known_error": "In our tests on over 100 crystals, our DFT code's and VASP's mean charges of an element differed by 0.01 e in the median, and by about 0.3 e at most, in perchlorates, where our DFT code's match a calculation with all the electrons."}, "notes": ["Sites are numbered by element in the order of the structure's list, and are given only where an element's atoms differ by 0.05 e or more.", "A Bader charge is not an oxidation state: in a salt it's usually smaller, and in an alloy it also counts how the atoms share the space.", "Our own script averages the atoms' charges, and gives any maximum of the density on a bond between two like atoms of a non-metal or metalloid to those atoms.", "Electrons between the atoms, as in an electride, count as an atom's unless the density has a maximum there.", "The remaining notes are on the crystal's structure and ground state.", "r²SCAN can make the volume of a compound of divalent Eu 5% too small.", "r²SCAN can choose the wrong magnetic order in a metal."], "caution": "The crystal's structure or ground state is in some doubt; see the notes after the results.", "values": {"mean_charges_e": {"Eu": 1.86, "Nb": 2.92, "V": 2.27, "O": -1.11}, "charges_of_unlike_sites_e": {"O1": -0.96, "O2": -1.12, "O3": -1.16}, "mean_basin_volumes_Å3": {"Eu": 17.9, "Nb": 9.1, "V": 7.6, "O": 16.2}}, "structure": {"cell": {"a": 5.548, "c": 26.564}, "sites": [["Eu", "3a", 0, 0, 0], ["Nb", "6c", 0, 0, 0.1286], ["V", "6c", 0, 0, 0.3905], ["O", "6c", 0, 0, 0.3289], ["O", "9d", 0.5, 0, 0.5], ["O", "18h", 0.1603, 0.8397, 0.0764]], "relaxed_in": "r²SCAN", "starting_structure": "a guess, made by putting other elements into another crystal's structure, and relaxing or resizing it with learned potentials"}, "ground_state": {"method": "r²SCAN", "program": "our DFT code", "energy_above_hull_meV_per_atom": 19, "magnetic_order": "ferromagnetic", "kind_of_order_is_decided_in_this_method": false}, "notes_on_the_results": {"notes": ["The basins leave out 3% of the cell, where the density is under 0.001 electrons per bohr³.", "The remaining notes are on the crystal's structure and ground state.", "The magnetic order is undecided, since the lowest states are too close to rank with confidence.", "r²SCAN puts europium's filled 4f states too high, which often closes a gap, and then makes its magnetic order unreliable. In that functional the crystal's electrons nearly fill whole bands, so the real one may well be a semiconductor."]}, "run_times": {"this_property": ["Our DFT code, r²SCAN single point with Bader charges (16 atoms, 405 k-points, spin-polarised): 6.8 min on 16 vCPUs (Intel Xeon)."]}}